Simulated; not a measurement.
{"formula": "MoAt3", "space_group": "P6_3/mcm", "property": "Bader charges", "method": {"name": "r²SCAN+rVV10, with Bader's analysis of the density", "program": "our DFT code", "known_error": "In our tests on over 100 crystals, our DFT code's and VASP's mean charges of an element differed by 0.01 e in the median, and by about 0.3 e at most, in perchlorates, where our DFT code's match a calculation with all the electrons."}, "notes": ["A Bader charge is not an oxidation state: in a salt it's usually smaller, and in an alloy it also counts how the atoms share the space.", "Our own script averages the atoms' charges, and gives any maximum of the density on a bond between two like atoms of a non-metal or metalloid to those atoms.", "The values leave out spin–orbit coupling.", "The remaining notes are on the crystal's structure and ground state.", "Nearly all the compounds of At from which the hull is built are copies of like elements' compounds, so a missing competing phase is likelier than usual.", "Spin–orbit coupling, left out unless a result names it, is strong in At. In our r²SCAN tests it raised four astatides' formation energies by 0.2 eV per At atom, lowered KAtF₄'s by as much, and narrowed the astatides' gaps by up to 0.9 eV.", "Without a U, the gap in r²SCAN+rVV10 of a compound with moments on an open d shell can be several times too narrow.", "With spin–orbit coupling a gap in r²SCAN+rVV10 is usually too narrow, so it needn't be nearer the real one than the gap without.", "r²SCAN+rVV10 can choose the wrong magnetic order, or give one to a crystal that really has none."], "caution": "The crystal's structure or ground state is in some doubt; see the notes after the results.", "structure": {"cell": {"a": 7.31, "c": 6.687}, "sites": [["Mo", "2b", 0, 0, 0], ["At", "6g", 0.3229, 0, 0.25]], "relaxed_in": "r²SCAN+rVV10", "starting_structure": "a guess, made by putting other elements into another crystal's structure, with its cell estimated from like compounds, by learned potentials and a fit to DFT's volumes"}, "values": {"mean_charges_e": {"Mo": 0.97, "At": -0.32}, "mean_basin_volumes_Å3": {"Mo": 17.4, "At": 45.8}}, "ground_state": {"method": "r²SCAN+rVV10", "program": "our DFT code", "energy_above_hull_meV_per_atom": 33, "magnetic_order": "antiferromagnetic"}, "notes_on_the_results": {"notes": ["The remaining notes are on the crystal's structure and ground state.", "The ground state's band edges weren't searched for again with spin–orbit coupling, so its gap with that may be too wide."]}, "run_times": {"this_property": ["Our DFT code, r²SCAN+rVV10 single point with Bader charges (16 atoms, 64 k-points, spin-polarised): 23 s on 16 vCPUs (AMD EPYC)."]}}